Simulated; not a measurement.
{"material": "Ta3Be2", "structure_type": "space group P4/mbm", "space_group": "P4/mbm (127)", "method": "Plane-wave PAW DFT, on a perfect, fully ordered crystal. r²SCAN, PBEsol and RPBE each relaxed it at 0 K within its space group, and searched its primitive cell for a lower electronic or magnetic state. Each keeps its own lattice. The main method is r²SCAN, whose lattice and moments any further method takes, with no such search. Spin–orbit coupling is left out unless it's named. The values are thermal means at 295 K over the interpolated bands' Fermi surface, of both spins. ρλ is the resistivity times the mean free path if every state has the same path, and at equal specularity and reflection a lower one usually means that walls and grain boundaries cost less. Its mean is that of the mean conductivity. The ballistic conductance is per area of the named plane. Sheets are counted in the double-zone scheme where the space group sticks bands together. A separate HSE06 run did search for a lower state, and the doubts give its result. These values have no lab check of their own.", "conventional_cell_by_method": {"r²SCAN": {"a_A": 6.4956, "c_A": 3.3338}, "PBEsol": {"a_A": 6.446, "c_A": 3.3225}, "RPBE": {"a_A": 6.5515, "c_A": 3.3696}}, "primitive_cell_in_r²SCAN": {"vectors_A": [[6.4956, 0.0, 0.0], [0.0, 6.4956, 0.0], [0.0, 0.0, 3.3338]], "fractional_sites": [["Ta", 0.0, 0.0, 0.0], ["Ta", 0.5, 0.5, 0.0], ["Ta", 0.1788, 0.6788, 0.5], ["Ta", 0.8212, 0.3212, 0.5], ["Ta", 0.3212, 0.1788, 0.5], ["Ta", 0.6788, 0.8212, 0.5], ["Be", 0.3858, 0.8858, 0.0], ["Be", 0.6142, 0.1142, 0.0], ["Be", 0.1142, 0.3858, 0.0], ["Be", 0.8858, 0.6142, 0.0]]}, "doubts": ["Some of these results are doubtful; see the notes after them."], "by_method": {"r²SCAN": {"rho_lambda_1e-16_ohm_m2": {"along a": 11.7, "along c": 6.91, "mean": 9.5}, "ballistic_conductance_1e15_S_m2": {"(001)": 0.947, "(100)": 0.701, "(110)": 0.664, "(101)": 0.915, "(111)": 0.881, "mean over all planes": 0.789}, "area_of_both_spins_per_A2": 32.2, "mean_speed_1e5_m_s": 4.42, "states_per_eV_and_atom": 0.698}, "PBEsol": {"rho_lambda_1e-16_ohm_m2": {"along a": 11.1, "along c": 7.03, "mean": 9.29}, "ballistic_conductance_1e15_S_m2": {"(001)": 0.941, "(100)": 0.735, "(110)": 0.682, "(101)": 0.918, "(111)": 0.885, "mean over all planes": 0.807}, "area_of_both_spins_per_A2": 32.9, "mean_speed_1e5_m_s": 4.02, "states_per_eV_and_atom": 0.773}, "RPBE": {"rho_lambda_1e-16_ohm_m2": {"along a": 11.8, "along c": 7.16, "mean": 9.71}, "ballistic_conductance_1e15_S_m2": {"(001)": 0.918, "(100)": 0.692, "(110)": 0.652, "(101)": 0.89, "(111)": 0.857, "mean over all planes": 0.773}, "area_of_both_spins_per_A2": 31.5, "mean_speed_1e5_m_s": 4.06, "states_per_eV_and_atom": 0.763}, "r²SCAN with spin–orbit coupling": {"rho_lambda_1e-16_ohm_m2": {"along a": 12.2, "along c": 6.86, "mean": 9.68}, "ballistic_conductance_1e15_S_m2": {"(001)": 0.941, "(100)": 0.675, "(110)": 0.64, "(101)": 0.911, "(111)": 0.872, "mean over all planes": 0.775}, "area_of_both_spins_per_A2": 31.6, "mean_speed_1e5_m_s": 4.15, "states_per_eV_and_atom": 0.735}, "LAK": {"rho_lambda_1e-16_ohm_m2": {"along a": 12.0, "along c": 6.66, "mean": 9.48}, "ballistic_conductance_1e15_S_m2": {"(001)": 0.984, "(100)": 0.685, "(110)": 0.671, "(101)": 0.934, "(111)": 0.894, "mean over all planes": 0.792}, "area_of_both_spins_per_A2": 32.3, "mean_speed_1e5_m_s": 4.72, "states_per_eV_and_atom": 0.65}, "TASK": {"rho_lambda_1e-16_ohm_m2": {"along a": 12.0, "along c": 6.75, "mean": 9.52}, "ballistic_conductance_1e15_S_m2": {"(001)": 0.966, "(100)": 0.689, "(110)": 0.659, "(101)": 0.926, "(111)": 0.888, "mean over all planes": 0.788}, "area_of_both_spins_per_A2": 32.1, "mean_speed_1e5_m_s": 4.8, "states_per_eV_and_atom": 0.649}, "HSE06": {"rho_lambda_1e-16_ohm_m2": {"along a": 12.1, "along c": 6.8, "mean": 9.6}, "ballistic_conductance_1e15_S_m2": {"(001)": 0.962, "(100)": 0.678, "(110)": 0.662, "(101)": 0.918, "(111)": 0.881, "mean over all planes": 0.781}, "area_of_both_spins_per_A2": 31.8, "mean_speed_1e5_m_s": 5.37, "states_per_eV_and_atom": 0.558}}, "mean_rho_lambda": {"range_across_methods_as_percent_of_their_mean": 4.4, "over_copper's_in_the_same_functional": {"r²SCAN": 1.45, "PBEsol": 1.42, "RPBE": 1.4, "r²SCAN with spin–orbit coupling": 1.47, "LAK": 1.44, "TASK": 1.45, "HSE06": 1.46}}, "sheets_in_r²SCAN_at_0_K_with_at_least_1_percent_of_the_area": [{"copies": 1, "form": "open", "percent_of_the_area": 30.0, "mean_speed_1e5_m_s": 4.47}, {"copies": 1, "form": "open", "percent_of_the_area": 25.0, "mean_speed_1e5_m_s": 3.73}, {"copies": 2, "form": "open", "percent_of_the_area": 27.0, "mean_speed_1e5_m_s": 4.81}, {"copies": 1, "form": "closed, around holes", "percent_of_the_area": 10.0, "mean_speed_1e5_m_s": 4.5}, {"copies": 1, "form": "closed, around holes", "percent_of_the_area": 6.4, "mean_speed_1e5_m_s": 4.2}, {"copies": 1, "form": "closed, around holes", "percent_of_the_area": 2.1, "mean_speed_1e5_m_s": 5.93}], "percent_of_the_projected_states_within_0.1_eV_of_the_Fermi_level_in_r²SCAN": {"Ta s": 4, "Ta p": 5, "Ta d": 83, "Be s": 2, "Be p": 6}, "notes_on_the_results": {"doubts": ["In r²SCAN, PBEsol, RPBE and r²SCAN with spin–orbit coupling the program warned that its phonons hadn't converged with their meshes.", "In HSE06 the program warned of a possible lower state, with a gap or unpaired spins, though true metals can get that warning too. A search of the primitive cell found none."]}, "run_times": ["r²SCAN relaxation of the crystal, with a search for lower electronic states, in the DFT code (10 atoms): 148 s on 32 vCPUs (AMD EPYC).", "PBEsol relaxation of the crystal, with a search for lower electronic states, in the DFT code (10 atoms): 94 s on 32 vCPUs (Intel Xeon).", "RPBE relaxation of the crystal, with a search for lower electronic states, in the DFT code (10 atoms): 70 s on 32 vCPUs (Intel Xeon).", "r²SCAN Fermi surface, in the DFT code (10 atoms): 23 s on 16 vCPUs (AMD EPYC).", "PBEsol Fermi surface, in the DFT code (10 atoms): 26 s on 16 vCPUs (AMD EPYC).", "RPBE Fermi surface, in the DFT code (10 atoms): 81 s on 16 vCPUs (Intel Xeon).", "r²SCAN with spin–orbit coupling Fermi surface, in the DFT code (10 atoms): 82 s on 16 vCPUs (Intel Xeon 6975P-C).", "LAK Fermi surface, in the DFT code (10 atoms): 18 s on 16 vCPUs (AMD EPYC).", "TASK Fermi surface, in the DFT code (10 atoms): 35 s on 16 vCPUs (Intel Xeon).", "HSE06 Fermi surface, in the DFT code (10 atoms): 36 s on 16 vCPUs (AMD EPYC).", "HSE06 Fermi surface after a search for lower electronic states, in the DFT code (10 atoms): 286 s on 16 vCPUs (Intel Xeon 6975P-C)."]}